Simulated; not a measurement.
{"property": "nucleation of a metal on a surface: a small cluster, flat against heaped", "metal": "Sn", "atoms": 4, "substrate": "Mo(110)", "series": ["Sn clusters on Mo(110), by the number of atoms", "Clusters of 4 atoms on Mo(110), by the metal", "Clusters of 4 Sn atoms, by the substrate"], "slab": "The slab was cut from the bulk crystal, and its lowest 48 atoms are held. Its cell has 96 atoms.", "method": "Plane-wave PAW DFT, with a dipole correction, a 3×3 k-mesh and 0.15 eV of Gaussian smearing, from which the energies are extrapolated to none. r²SCAN+rVV10 (cutoff 450 eV) chose the structures. RPBE (420 eV) and PBEsol (420 eV) relaxed those again wherever they give a value, with no wider search. Each of these has its own lattice constant. In the DFT code each final energy had a search for lower electronic states with collinear spins, which doesn't try every magnetic order. There is no spin–orbit, zero-point or thermal term, and no vibrations were calculated. The free atom is in each method's lowest state, which needn't be the real atom's.", "search": "The learned potentials PET-MAD-S v1.6.0 and PET-OMat-S v1.0.0 (with D3) relaxed 200 random, grown and altered starts, and any that split or came within 4.3 Å of its periodic image was dropped. r²SCAN+rVV10 at 450 eV on a 2×2 k-mesh shifted off Γ began to relax 11 of their low structures, and went on with 5, of which 3 had the full settings. A potential also chose some of the relaxations' steps, but every structure here ends on DFT's own forces (at most 0.06 eV/Å, or 0.08 in the other relaxed methods).", "definitions": "A cluster is heaped if an atom sits on top of others, or stands over 1.2 Å above one and clearly further from the slab, so an upright one counts. Any other is called flat, and can be tilted, puckered or even three-dimensional. Either may be a saddle. One under which a bond of the slab has parted counts apart, as reacted. Reactions, alloying and defects weren't searched for. But for their difference, the energies are of the lower of flat and heaped, and a positive binding is a gain.", "known_errors": "This method missed our own marks against measurements. In r²SCAN+rVV10, dimers' binding on metals had a median error of 47% (0.09 eV; always guessing the measured median gives 34%), too strong in 6 of 14, with the right sign in 10 of 11 changes over 0.1 eV. Lone atoms' binding, nearly all on metals, had a median error of 26% (0.53 eV; always guessing the measured median gives 15%), too strong in 21 of 26, with the right sign in 48 of 62 changes over 0.1 eV. Whether the flat cluster of six is the lower gave the observed wetting in 50 of 59 pairs, and wrongly said 'wets' in 9 and 'does not wet' in 0, while guessing that metals alone are wetted gets 50. No nitride, silica or passivated face was among these. A search of twice the effort from another seed, on 25 random pairs of this sort, ended over 0.1 eV lower for 8 of 129 structures and as much higher for 1 (by at most 1.2 eV, or 11% of that one's binding against free atoms). It found 6 forms that the first hadn't, and missed 3. With a denser mesh (and a metal one layer thicker) or a wider sheet, the binding per atom of 12 clusters of four against free atoms moved by at most 0.09 eV (2%). Heaped less flat moved by at most 0.11 eV (10% of its mean size), but for one case whose new search missed the lowest heap, by 2.0 eV.", "doubts": ["Some of these results are doubtful; see the notes after them."], "energies_eV": {"heaped less flat, for the whole cluster (positive if flat is lower)": {"r²SCAN+rVV10": 1.51, "RPBE": 1.25, "PBEsol": 1.41}, "binding per atom, against lone adatoms": {"r²SCAN+rVV10": 0.13, "RPBE": 0.09, "PBEsol": 0.14}, "binding of the last atom, against a lone adatom": {"r²SCAN+rVV10": 0.16, "RPBE": 0.11, "PBEsol": 0.17}, "binding per atom, against free atoms": {"r²SCAN+rVV10": 4.78, "RPBE": 3.96, "PBEsol": 4.86}, "binding against two clusters, of 2 and 2 atoms": {"r²SCAN+rVV10": 0.11, "RPBE": 0.07, "PBEsol": 0.12}}, "agreement_on_the_sign": {"heaped less flat, for the whole cluster (positive if flat is lower)": "all 3 methods agree", "binding per atom, against lone adatoms": "all 3 methods agree"}, "structures_in_r²SCAN+rVV10": {"surface_cell_ang": [[10.89, -7.7], [7.26, 10.27]], "flat": {"shape": "planar", "raised_atoms": 0, "distances_between_neighbours_ang": [2.99, 2.99, 3.05], "each_atom's_nearest_in_the_slab_ang": ["Mo 2.76, Mo 2.97", "Mo 2.74, Mo 2.83, Mo 3.07", "Mo 2.76, Mo 2.97", "Mo 2.74, Mo 2.83, Mo 3.07"], "heights_over_the_clean_slab's_highest_atom_but_H_ang": [2.39, 2.27, 2.39, 2.27], "largest_move_of_a_slab_atom_but_H_ang": 0.11, "bader_charge_e": -0.38, "atoms'_Hirshfeld_moments_muB": [0.0, 0.0, 0.0, 0.0], "moment_of_the_cell_muB": 0.0, "work_function_eV": 4.75, "binding_within_the_cluster_lifted_off_and_frozen_eV": 6.18, "binding_of_that_frozen_cluster_to_the_slab_eV": 12.93, "distance_to_its_periodic_image_ang": 6.7, "atoms_from_its_middle_ang": ["Sn -0.32 1.49 0.06", "Sn 3.30 -1.25 -0.06", "Sn 0.32 -1.49 0.06", "Sn -3.30 1.25 -0.06"], "nearest_slab_atoms_ang": ["Mo -4.11 -0.06 -2.33", "Mo 4.11 0.06 -2.33", "Mo 0.49 2.61 -2.33", "Mo -0.49 -2.61 -2.33", "Mo 2.21 -2.62 -2.29", "Mo -2.21 2.62 -2.29", "Mo -1.39 -0.05 -2.24", "Mo 1.39 0.05 -2.24", "Mo 4.98 -2.57 -2.26", "Mo -4.98 2.57 -2.26"]}, "heaped": {"shape": "three-dimensional", "raised_atoms": 1, "distances_between_neighbours_ang": [2.92, 2.92, 2.93, 3.18, 3.19, 3.6], "each_atom's_nearest_in_the_slab_ang": ["Mo 4.53", "Mo 2.83, Mo 2.83, Mo 2.90", "Mo 2.69, Mo 2.90", "Mo 2.69, Mo 2.90"], "heights_over_the_clean_slab's_highest_atom_but_H_ang": [4.5, 2.32, 2.3, 2.3], "largest_move_of_a_slab_atom_but_H_ang": 0.08, "bader_charge_e": -0.32, "atoms'_Hirshfeld_moments_muB": [0.0, 0.0, 0.0, 0.0], "moment_of_the_cell_muB": 0.0, "work_function_eV": 4.49, "binding_within_the_cluster_lifted_off_and_frozen_eV": 8.02, "binding_of_that_frozen_cluster_to_the_slab_eV": 9.59, "distance_to_its_periodic_image_ang": 9.0, "atoms_from_its_middle_ang": ["Sn 0.13 -0.09 1.65", "Sn -1.47 1.04 -0.54", "Sn 1.71 1.00 -0.55", "Sn -0.37 -1.95 -0.55"], "nearest_slab_atoms_ang": ["Mo 2.52 2.14 -2.86", "Mo -1.18 -3.09 -2.86", "Mo -2.09 -0.53 -2.81", "Mo -0.20 2.15 -2.81", "Mo -2.97 2.10 -2.78", "Mo 0.67 -0.47 -2.83", "Mo 1.58 -3.04 -2.79", "Mo 3.39 -0.47 -2.79"]}}, "lone_adatom": {"binding_against_the_free_atom_eV": {"r²SCAN+rVV10": 4.65, "RPBE": 3.86, "PBEsol": 4.72}, "in_r²SCAN+rVV10": {"each_atom's_nearest_in_the_slab_ang": ["Mo 2.73, Mo 2.73, Mo 3.06, Mo 3.07"], "heights_over_the_clean_slab's_highest_atom_but_H_ang": [2.18], "largest_move_of_a_slab_atom_but_H_ang": 0.08, "bader_charge_e": -0.14, "atoms'_Hirshfeld_moments_muB": [0.0], "moment_of_the_cell_muB": 0.0, "work_function_eV": 4.75}}, "free_atom's_unpaired_electrons": {"r²SCAN+rVV10": 2.0, "RPBE": 2.0, "PBEsol": 2.0}, "clean_slab_in_r²SCAN+rVV10": {"work_function_eV": 4.75}, "other_runs": "Those of the lone adatom, the clean slab and the other references are in this pair's record of two atoms, and each smaller cluster's in its own.", "notes_on_the_results": {"doubts": ["The program questioned the state or energy of the free atom in PBEsol (fractionally_occupied_shell)."]}, "run_times": ["search for a cluster's structures on the learned potential PET-MAD-S v1.6.0 (100 atoms): 278 s on 8 vCPUs (AMD EPYC).", "search for a cluster's structures on the learned potential PET-OMat-S v1.0.0 (100 atoms): 244 s on 8 vCPUs (AMD EPYC).", "r²SCAN+rVV10 points of a first look at a cluster (first steps chosen on PET-MAD-S v1.6.0, corrected to them), in the DFT code, 6 runs (100 atoms): 262 to 429 s each on 8 vCPUs (AMD EPYC 9755).", "r²SCAN+rVV10 points of a first look at a cluster (first steps chosen on PET-OMat-S v1.0.0, corrected to them), in the DFT code, 5 runs (100 atoms): 244 to 407 s each on 8 vCPUs (AMD EPYC 9755).", "r²SCAN+rVV10 points that relax a cluster (first steps chosen on PET-OMat-S v1.0.0, corrected to them), in the DFT code (100 atoms): 498 s on 8 vCPUs (AMD EPYC 9755).", "r²SCAN+rVV10 points that relax a cluster (first steps chosen on PET-MAD-S v1.6.0, corrected to them), in the DFT code (100 atoms): 157 s on 8 vCPUs (AMD EPYC 9755).", "r²SCAN+rVV10 points that relax a cluster, with the search for lower states (first steps chosen on PET-OMat-S v1.0.0, corrected to them), in the DFT code, 3 runs (100 atoms): 999 to 1,458 s each on 32 vCPUs (AMD EPYC 9755, Intel Xeon).", "RPBE points that relax a cluster, with the search for lower states (first steps chosen on PET-OMat-S v1.0.0, corrected to them), in the DFT code, 2 runs (100 atoms): 496 to 1,425 s each on 32 vCPUs (AMD EPYC 9755, Intel Xeon).", "PBEsol points that relax a cluster, with the search for lower states (first steps chosen on PET-OMat-S v1.0.0, corrected to them), in the DFT code, 2 runs (100 atoms): 362 to 386 s each on 32 vCPUs (AMD EPYC 9755).", "r²SCAN+rVV10 single points of a cluster lifted off its slab, with the search for lower states, in the DFT code, 2 runs (4 atoms): 171 to 243 s each on 8 vCPUs (AMD EPYC 9755, Intel Xeon)."]}